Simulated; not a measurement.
{"formula": "Ra2Ca(BO3)2", "space_group": "C2/m", "property": "orbital make-up of the electronic states", "method": {"name": "r²SCAN, with Löwdin's projections of the states", "program": "our DFT code", "known_error": "In our tests on 61 crystals, our DFT code and VASP agreed within 0.05 eV on a centre and 1 point on a share nine times in ten, but another choice of orbitals often changes a share by 10 to 60% of itself, and typically moves a centre by 0.1 eV, or by 0.3 for an early metal's d and 0.7 for a metal's p."}, "notes": ["Our DFT code projects the states on free atoms' orbitals, made orthogonal by Löwdin's method, and our own script averages over energy, so counts and shares are approximate.", "A shell's centre is the mean energy of the middle 80% of its filled states, over all its element's atoms, and its marks are the means around their 10% and 90% points. Its count includes its share of the bonds, so a formally empty shell has one too.", "What a shell has below the lowest energy that is counted, as in the 2s bands of N, O and F, is left out, so its count can be short.", "Energies are from the valence-band top, and states are counted down to −12 eV. A shell may have gaps between its marks, so its centre is a mean and needn't be a level. Weight in a distant band can pull a mark far out, and the centre too.", "The shares of the highest filled and the lowest empty state are means over any states that are degenerate with them. Those within 0.3 eV can differ, since a flatter band nearby can outweigh that state.", "The empty d shells of Ra and Ca are projected on for the shares, and not for the counts.", "The d shells of Ra and Ca are wide enough to take in part of the neighbours' states, so their weight in the filled states can be too high.", "The values leave out spin–orbit coupling.", "The remaining notes are on the crystal's structure and ground state.", "Nearly all the compounds of Ra from which the hull is built are copies of like elements' compounds, so a missing competing phase is likelier than usual.", "The gap in r²SCAN is typically 20 to 30% too narrow, by our tests."], "caution": "Some of these results are doubtful; see the notes after them.", "structure": {"cell": {"a": 9.83, "b": 5.547, "c": 6.706, "beta": 119.14}, "sites": [["Ra", "4i", 0.2158, 0, 0.6815], ["Ca", "2a", 0, 0, 0], ["B", "4i", 0.4283, 0, 0.2401], ["O", "4i", 0.274, 0, 0.1908], ["O", "8j", -0.0047, 0.2838, 0.7415]], "relaxed_in": "r²SCAN", "starting_structure": "a guess, made by putting other elements into another crystal's structure, with its cell estimated from like compounds, by learned potentials and a fit to DFT's volumes"}, "values": {"filled_shells": {"B 2p": {"electrons_per_atom": 1.1, "centre_eV": -3.8, "lower_mark_eV": -5.3, "upper_mark_eV": -2.9}, "O 2p": {"electrons_per_atom": 5.2, "centre_eV": -2.17, "lower_mark_eV": -4.9, "upper_mark_eV": -0.4}}, "shares_within_0.3_eV_of_the_valence_band_top_percent": {"O 2p": 93, "Ra 6d": 3, "Ca 3d": 1, "the rest": 3}, "shares_within_0.3_eV_of_the_conduction_band_bottom_percent": {"Ra 6d": 14, "Ca 3d": 4, "O 2p": 3, "B 2p": 1, "the rest": 78}, "shares_of_the_highest_filled_state_percent": {"O 2p": 97, "Ra 6d": 1, "the rest": 2}, "shares_of_the_lowest_empty_state_percent": {"Ra 6d": 10, "Ca 3d": 4, "O 2p": 2, "the rest": 85}}, "ground_state": {"method": "r²SCAN", "program": "our DFT code", "energy_above_hull_meV_per_atom": 0, "magnetic_order": "none"}, "notes_on_the_results": {"notes": ["The rest of the states lies in shells that aren't named, such as most elements' outer s, or in no orbital, as between the atoms. At the conduction-band bottom it is so large that the named shells are a poor description. Most metals' empty p shells aren't projected on, so their neighbours' counts and shares take in part of that weight."]}, "run_times": {"this_property": ["Our DFT code, r²SCAN single point with density of states, 2 runs (11 atoms, 6×6×6 k-mesh, 13×13×13 k-mesh for the density of states): 44 to 72 s each on 16 vCPUs (Intel Xeon).", "Of these, the runs added for the analysis of the shells (methods run: r²SCAN) used 12 vCPU-minutes.", "Of these, the runs added for the analysis of the band edges (methods run: r²SCAN) used 19 vCPU-minutes.", "A calculation may also rest on runs that weren't added for it."]}}